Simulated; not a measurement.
{"series": "Adsorption of BMe3 on bare oxides", "what_changes": "the oxide", "about": "These values are gathered from the members' own records, and the series may have further members that aren't given here. A pair of members is compared in the methods that have both. The methods disagree on it if two put it in opposite orders, each by more than any stated margin, and it's otherwise too close to tell if one is within that margin. Signs are counted likewise. A percentage is null where the mean size is within the margin. Agreement between methods doesn't show that they're right.", "quantities": [{"quantity": "adsorption energy, in eV", "methods_and_checks": ["Plane-wave PAW DFT, with one adsorbate in a periodic slab's cell. A learned potential proposed the poses, r²SCAN+rVV10 relaxed the best, and the other functionals took its lowest structure, which they relaxed again on metals and left as it was elsewhere, so another form may be lower in them. Each value is for the lowest structure found in which the adsorbate stays whole, counted from the clean slab and the free adsorbate, and is negative for binding. A member that reacted in every start, or in effect in its lowest structure, is missing. Reactions weren't searched for and no barrier was calculated, so a member with no remark on a lower product may be only metastable too. Members can also differ in their cell, as each one's coverage shows, and unlike surfaces in their slab's thickness and in how fully they're ended."], "members": [{"member": "bare α-Al₂O₃(0001)", "note": "0.7 per nm²; C bonded to the surface's Al at 2.13 Å; its class is unchecked against measurements", "r²SCAN+rVV10": -0.92, "rev-vdW-DF2": -0.78, "RPBE-D3": -0.75, "HSE06-D3": -0.97, "ωB97M-V": -0.94}, {"member": "bare anatase TiO₂(101)", "note": "0.9 per nm²; H partly bonded to the surface's Ti at 2.59 Å; its class is unchecked against measurements", "r²SCAN+rVV10": -0.64, "rev-vdW-DF2": -0.48, "RPBE-D3": -0.62, "HSE06-D3": -0.68, "ωB97M-V": -0.67}, {"member": "bare monoclinic ZrO₂(-111)", "note": "0.8 per nm²; B bonded to the surface's O at 1.58 Å; its class is unchecked against measurements", "r²SCAN+rVV10": -1.39, "rev-vdW-DF2": -1.13, "RPBE-D3": -0.97, "HSE06-D3": -1.58, "ωB97M-V": -1.47}, {"member": "bare monoclinic HfO₂(-111)", "note": "0.8 per nm²; B bonded to the surface's O at 1.59 Å; its class is unchecked against measurements", "r²SCAN+rVV10": -1.38, "rev-vdW-DF2": -1.06, "RPBE-D3": -0.87, "HSE06-D3": -1.5, "ωB97M-V": -1.42}], "agreement": {"margin": 0.05, "all methods": {"on_each_member's_sign": {"agree": 4, "disagree": 0}, "on_each_pair's_order": {"agree": 5, "disagree": 0, "too_close_to_tell": 1}}, "rev-vdW-DF2 against r²SCAN+rVV10": {"on_each_member's_sign": {"agree": 4, "disagree": 0}, "on_each_pair's_order": {"agree": 5, "disagree": 0, "too_close_to_tell": 1}, "mean_difference": 0.22, "mean_absolute_difference_as_percent_of_the_mean_size": 20.3, "mean_absolute_difference_in_changes_between_members_as_percent_of_their_mean_size": 23.6}, "RPBE-D3 against r²SCAN+rVV10": {"on_each_member's_sign": {"agree": 4, "disagree": 0}, "on_each_pair's_order": {"agree": 5, "disagree": 0, "too_close_to_tell": 1}, "mean_difference": 0.28, "mean_absolute_difference_as_percent_of_the_mean_size": 25.9, "mean_absolute_difference_in_changes_between_members_as_percent_of_their_mean_size": 63.5}, "HSE06-D3 against r²SCAN+rVV10": {"on_each_member's_sign": {"agree": 4, "disagree": 0}, "on_each_pair's_order": {"agree": 5, "disagree": 0, "too_close_to_tell": 1}, "mean_difference": -0.1, "mean_absolute_difference_as_percent_of_the_mean_size": 9.2, "mean_absolute_difference_in_changes_between_members_as_percent_of_their_mean_size": 19.2}, "ωB97M-V against r²SCAN+rVV10": {"on_each_member's_sign": {"agree": 4, "disagree": 0}, "on_each_pair's_order": {"agree": 5, "disagree": 0, "too_close_to_tell": 1}, "mean_difference": -0.0425, "mean_absolute_difference_as_percent_of_the_mean_size": 3.9, "mean_absolute_difference_in_changes_between_members_as_percent_of_their_mean_size": 7.0}}}]}